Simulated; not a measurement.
{"formula": "Ca5Si2As6", "space_group": "Pbam", "property": "orbital make-up of the electronic states", "method": {"name": "r²SCAN, with Löwdin's projections of the states", "program": "our DFT code", "known_error": "In our tests on 61 crystals, our DFT code and VASP agreed within 0.05 eV on a centre and 1 point on a share nine times in ten, but another choice of orbitals often changes a share by 10 to 60% of itself, and typically moves a centre by 0.1 eV, or by 0.3 for an early metal's d and 0.7 for a metal's p."}, "notes": ["Our DFT code projects the states on free atoms' orbitals, made orthogonal by Löwdin's method, and our own script averages over energy, so counts and shares are approximate.", "A shell's centre is the mean energy of the middle 80% of its filled states, over all its element's atoms, and its marks are the means around their 10% and 90% points. Its count includes its share of the bonds, so a formally empty shell has one too.", "Energies are from the valence-band top, and states are counted down to −17 eV. A shell may have gaps between its marks, so its centre is a mean and needn't be a level. Weight in a distant band can pull a mark far out, and the centre too.", "The shares of the highest filled and the lowest empty state are means over any states that are degenerate with them. Those within 0.3 eV can differ, since a flatter band nearby can outweigh that state.", "The rest of the states lies in shells that aren't named, such as most elements' outer s, or in no orbital, as between the atoms. Most metals' empty p shells aren't projected on, so their neighbours' counts and shares take in part of that weight.", "The empty d shell of Ca is projected on for the shares, and not for the counts.", "The d shell of Ca is wide enough to take in part of the neighbours' states, so its weight in the filled states can be too high."], "caution": "The crystal's structure or ground state is in some doubt; see the notes after the results.", "structure": {"cell": {"a": 11.643, "b": 13.395, "c": 3.961}, "sites": [["Ca", "2a", 0, 0, 0], ["Ca", "4g", 0.1218, 0.2362, 0], ["Ca", "4g", 0.126, 0.5666, 0], ["Si", "4h", 0.22, 0.8981, 0.5], ["As", "4g", 0.1377, 0.8117, 0], ["As", "4h", 0.0794, 0.3897, 0.5], ["As", "4h", 0.1749, 0.0711, 0.5]], "relaxed_in": "r²SCAN", "starting_structure": "a guess, made by putting other elements into another crystal's structure, and relaxing or resizing it with learned potentials"}, "values": {"filled_shells": {"Si 3p": {"electrons_per_atom": 2.5, "centre_eV": null, "lower_mark_eV": null, "upper_mark_eV": -2.6}, "As 4s": {"electrons_per_atom": 1.7, "centre_eV": -10.47, "lower_mark_eV": -12.2, "upper_mark_eV": -5.7}, "As 4p": {"electrons_per_atom": 4.4, "centre_eV": -2.35, "lower_mark_eV": -4.9, "upper_mark_eV": -0.8}}, "shares_within_0.3_eV_of_the_valence_band_top_percent": {"As 4p": 84, "Ca 3d": 11, "As 4s": 1, "the rest": 3}, "shares_within_0.3_eV_of_the_conduction_band_bottom_percent": {"Ca 3d": 26, "As 4p": 21, "Si 3p": 21, "As 4s": 7, "the rest": 24}, "shares_of_the_highest_filled_state_percent": {"As 4p": 90, "Ca 3d": 8, "the rest": 3}, "shares_of_the_lowest_empty_state_percent": {"Ca 3d": 32, "As 4p": 21, "Si 3p": 14, "As 4s": 8, "the rest": 26}}, "ground_state": {"method": "r²SCAN", "program": "our DFT code", "energy_above_hull_meV_per_atom": 26, "magnetic_order": "none"}, "notes_on_the_results": {"notes": ["Part of Si 3p lies far down, among the s bands, which pull its lower mark down to −10.9 eV, and can pull its centre too, which comes out at −5.19 eV, so neither is given as a value.", "The remaining notes are on the crystal's structure and ground state.", "In r²SCAN, a gap as narrow as this crystal's is often half the real one, or less."]}, "run_times": {"this_property": ["Our DFT code, r²SCAN single point with density of states, 2 runs (26 atoms, 72 k-points, 350-point k-mesh for the density of states): 69 to 77 s each on 16 vCPUs (AMD EPYC).", "Of these, the runs added for the analysis of the shells (methods run: r²SCAN) used 18 vCPU-minutes.", "Of these, the runs added for the analysis of the band edges (methods run: r²SCAN) used 21 vCPU-minutes.", "A calculation may also rest on runs that weren't added for it."]}}